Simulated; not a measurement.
{"film": "amorphous In–Zn oxide (In:Zn = 5:1)", "defect": "an oxygen vacancy", "series": "Oxygen vacancies in amorphous In–Zn oxide (In:Zn = 5:1), from site to site", "method": "Plane-wave PAW DFT in our DFT code, at the one k-point (¼, ¼, ¼) and at the film's own fixed lattice. r²SCAN found the structures, with the middle of a smooth cutoff at 330 eV in the searches and then at 540 eV. HSE06, DD-PBE0 and HISS are single points at those structures, at 510 eV. DD-PBE0 has 1/ε∞ = 0.244 of exact exchange, by the film's calculated ε∞, and HISS is a double range-separated hybrid. An even number of electrons was relaxed without spin, and then tested for a lower magnetic state in r²SCAN, but in the hybrids only at saddles with a narrow gap. \"HSE06, relaxed\" is no single point, but has each structure converged again in HSE06. At each charge DFT relaxed starting structures about the site, and for a full shell that stayed there a learned potential proposed more. The lowest form at the site was taken, which needn't be the lowest in the cell. Where hops were searched, it then settled, step by step, into any lower minimum that it reaches with its electrons kept, either over less than 0.2 eV or, if that minimum is no hop away, by a way no higher than its lowest hop. Values are for the settled form unless they say otherwise. A vacancy lies at that O site of the perfect film which is left over when all O are matched to those by the least movement, so it can move while trapped electrons stay on some of the same metals. An ionised one often settles at another site, and its main level then includes that move. Annealing, which wasn't done, would let an ionised one find lower sites and the glass close up further about it, and so raise its levels. A hop moves an O or H by over 1.5 Å to another site, or changes what an H is bonded to. It keeps any trapped electrons at every minimum and saddle on its way, and in r²SCAN has a barrier back of at least 0.15 eV. Its barrier is r²SCAN's highest saddle over the start, with no zero-point energy or correction for images. Where it has several, those within 0.1 eV of that one were tested too, and some lower ones, as where its prefactor is large. Its rate adds the waiting time over any of them that lengthens the wait by a quarter or more in some method. An untested one may still be the slowest. A rate is along that one way, and counts no time in any minimum but the start. A hop's end may fall further. A single hop may be undone, so these aren't the activation energies of diffusion. Climbing-image nudged elastic bands (NEBs) ran towards the likeliest neighbouring minima. A saddle was sought at each hump, and any that converged was relaxed down both sides, until saddles, or NEBs with no hump, joined the two ends, or a few rounds had run. The lowest hops found are given, with each sort of end in turn. Rates are from harmonic transition-state theory with quantum modes and no thermal expansion, times Skodje and Truhlar's tunnelling factor for a parabolic barrier. A prefactor is one saddle's rate divided by exp(−barrier/kT), so it includes the zero-point energy, which the barrier leaves out. Every method's rate has r²SCAN's prefactor, in which any other mode within 15 cm⁻¹ of zero counts as 15. The modes are the whole cell's, at the lower cutoff. Structures and charges are r²SCAN's. In, Ga and Zn count as bonded to O within 2.65, 2.35 and 2.5 Å, and to H within 2.45, 2.2 and 2.25. A bond to O is broken or made if it passes that by 0.15 Å on both sides. Coordinates are in Å from the O, the vacant site, the H or the middle of two H.", "film's_making": "The film is modelled by 7 cubic, periodic and stoichiometric cells of 174 atoms, with no surface and no hydrogen of their own. A learned potential cooled each from a melt, at 30 K/ps from 1,900 to 700 K, at no pressure. Most compositions were cooled more slowly, but those like this one then tend to crystallise. 1 more of this film's cells was dropped for beginning to crystallise. r²SCAN relaxed the cells to zero pressure, though a cube keeps a shear stress of about 1 GPa, and aged them: it put a vacancy (neutral, and +2) or a proton at each O, or a hydride beside each metal atom, relaxed, undid that and relaxed again, and kept any form that was over 0.04 eV lower with no O–O or metal–metal bond. A wider search can still find lower ones. A sputtered or ALD film isn't made so, and its structure may differ.", "known_errors": "At 34 sites r²SCAN's search was repeated with twice the effort and another seed. Of their 50 lowest barriers, 37 stayed within 0.05 eV. The rest moved by a median of 24%, and three several-fold, mostly as the defect began in another form. At the full cutoff and with opposite finite differences, 12 hops' r²SCAN prefactors moved by 0.08 of a decade (root mean square; 20%), but the harmonic approximation itself wasn't tested. Converged again in cells eight times as large, in r²SCAN at the lower cutoff, 61 barriers moved by 0.10 eV (root mean square; 12% of their mean), and most where the defect rearranges the film widely. Nine more had saddles whose filled level lay over r²SCAN's conduction edge or within 0.3 eV of it, and at least four of those ionised. Even with their electrons kept at the defect, the nine fell by 25% on average (17% in HSE06 at those structures), and two by over 75%. At the same structures, 31 r²SCAN barriers differed in VASP by 0.05 eV (root mean square; 6%). Against the RPA at the same structures, 36 barriers of defects with H were on average 12% lower in r²SCAN, and 7 to 8% in HSE06 and DD-PBE0, while HISS's scattered by 12%. For 24 of bare vacancies, the root mean square difference was 5% in HSE06 and DD-PBE0, 10% in r²SCAN and 14% in HISS. ", "lab_check": "We found no measured barrier or rate that is known to be this defect's, so these values are unchecked. Models of films' anneals and transistors' drift that were built on like calculations have missed their tests against measurements.", "cell": {"atoms": "In60 Zn12 O102", "side_Å": 13.3, "film's_density_g/cm³": 6.63}, "site": "cell 1, site 137 (In3), an O that was chosen at random, apart from its cell's others", "charges": [{"charge": "+2", "start": {"vacant_O_site_in_the_perfect_film,_which_isn't_the_chosen_one": {"its_metals_(and_how_many_O_each_has)": "In at 2.07 Å (6 O), In at 2.07 Å (5 O), In at 2.11 Å (6 O)", "Bader_charge_e": -1.24, "electron's_potential_energy_over_the_mean_at_O_eV": 0.33}}, "search": "14 relaxations at neighbouring places, 34 NEBs and 42 saddles", "hops": [{"hop": "the vacancy moves", "saddles_on_the_way": 2, "film's_change": {"furthest_move": "O by 1.54 Å", "move_over_0.5_Å": "3 O and 3 In", "bonds_broken": "7 In–O", "bonds_made": "4 In–O"}, "saddle": {"its_unstable_mode_moves_most": "O", "moving_O's_metals": "In at 2.18 Å (5 O), In at 2.25 Å (6 O), In at 2.46 Å (6 O)", "atoms_within_3.5_Å_of_the_moving_O_xyz": "O 0.00 0.00 0.00; In 0.23 -2.13 -0.40; In 0.70 0.62 2.04; In 0.74 2.25 -0.66; In -2.51 0.66 -0.91; In 2.72 -0.52 -0.25; O 1.57 -1.25 -1.98; O 0.25 -1.35 2.49; O -1.48 2.43 -0.10; O 1.16 2.53 1.32; In -2.26 -0.73 2.07; O -1.41 1.13 2.70; O -2.34 -2.24 0.60; O 0.30 1.98 -2.64; O 2.26 -2.53 0.41; O 2.86 1.37 -1.30; O 2.94 -0.04 1.81; In 0.71 0.06 -3.40", "imaginary_wavenumber_cm⁻¹": 118}, "end": {"metals_about_the_emptied_site": "In4"}, "end_over_the_start_eV": {"r²SCAN": 0.0, "HSE06": -0.03, "DD-PBE0": -0.03, "HISS": -0.05, "HSE06, relaxed": -0.02}, "barrier_eV": {"r²SCAN": 0.43, "HSE06": 0.5, "DD-PBE0": 0.5, "HISS": 0.6, "HSE06, relaxed": 0.52}, "barrier's_range_across_methods": {"eV": 0.17, "percent_of_their_mean": 34}, "zero-point_change_eV": -0.04, "rates": {"100 °C": {"prefactor_THz": 38.0, "log10_of_the_rate_per_second": {"r²SCAN": 7.8, "HSE06": 6.8, "DD-PBE0": 6.9, "HISS": 5.4, "HSE06, relaxed": 6.5}, "range_in_decades": 2.3}, "250 °C": {"prefactor_THz": 35.0, "log10_of_the_rate_per_second": {"r²SCAN": 9.4, "HSE06": 8.7, "DD-PBE0": 8.7, "HISS": 7.7, "HSE06, relaxed": 8.5}, "range_in_decades": 1.7}, "400 °C": {"prefactor_THz": 34.0, "log10_of_the_rate_per_second": {"r²SCAN": 10.3, "HSE06": 9.8, "DD-PBE0": 9.8, "HISS": 9.0, "HSE06, relaxed": 9.6}, "range_in_decades": 1.3}}}, {"hop": "the vacancy moves", "saddles_on_the_way": 4, "film's_change": {"furthest_move": "O by 2.08 Å", "move_over_0.5_Å": "5 O and 2 In", "bonds_broken": "10 In–O and 2 Zn–O", "bonds_made": "7 In–O"}, "saddle": {"its_unstable_mode_moves_most": "O", "moving_O's_metals": "Zn at 1.96 Å (4 O), In at 2.05 Å (5 O), In at 2.57 Å (7 O)", "atoms_within_3.5_Å_of_the_moving_O_xyz": "O 0.00 0.00 0.00; Zn -0.34 1.31 1.41; In 0.70 0.77 -1.76; In -0.53 -2.01 1.51; O -1.31 -0.05 2.39; O 1.39 -1.46 1.90; In 2.67 -0.45 0.64; In -1.81 -1.67 -1.49; O 0.11 -1.11 -2.70; O -1.26 1.40 -2.42; O 2.71 1.37 -0.56; O -0.46 -3.02 -0.56; In -2.95 0.12 1.01; O -2.19 2.14 0.84; O 2.46 -2.21 -0.48; O 0.22 3.39 -0.58", "imaginary_wavenumber_cm⁻¹": 119}, "end": {"metals_about_the_emptied_site": "In4Zn"}, "end_over_the_start_eV": {"r²SCAN": 0.42, "HSE06": 0.47, "DD-PBE0": 0.46, "HISS": 0.56}, "barrier_eV": {"r²SCAN": 0.89, "HSE06": 0.99, "DD-PBE0": 0.98, "HISS": 1.12, "HSE06, relaxed": 0.99}, "barrier's_range_across_methods": {"eV": 0.23, "percent_of_their_mean": 23}, "zero-point_change_eV": -0.02, "rates": {"100 °C": {"prefactor_THz": 12.0, "log10_of_the_rate_per_second": {"r²SCAN": 1.1, "HSE06": -0.3, "DD-PBE0": -0.2, "HISS": -2.0, "HSE06, relaxed": -0.3}, "range_in_decades": 3.1}, "250 °C": {"prefactor_THz": 12.0, "log10_of_the_rate_per_second": {"r²SCAN": 4.5, "HSE06": 3.5, "DD-PBE0": 3.6, "HISS": 2.3, "HSE06, relaxed": 3.5}, "range_in_decades": 2.2}, "400 °C": {"prefactor_THz": 11.0, "log10_of_the_rate_per_second": {"r²SCAN": 6.4, "HSE06": 5.6, "DD-PBE0": 5.7, "HISS": 4.7, "HSE06, relaxed": 5.6}, "range_in_decades": 1.7}}, "notes": ["At the end, relaxing in HSE06 led to another structure, with a move of 1.1 Å, so that has no value."]}, {"hop": "the vacancy moves", "saddles_on_the_way": 4, "film's_change": {"furthest_move": "O by 2.95 Å", "move_over_0.5_Å": "5 O and 2 In", "bonds_broken": "7 In–O", "bonds_made": "5 In–O and 1 Zn–O"}, "saddle": {"its_unstable_mode_moves_most": "O", "moving_O's_metals": "In at 2.02 Å (4 O), In at 2.04 Å (6 O), In at 2.52 Å (7 O)", "atoms_within_3.5_Å_of_the_moving_O_xyz": "O 0.00 0.00 0.00; In -1.53 0.23 -1.29; In -0.72 -0.90 1.68; O 2.46 -0.01 -0.49; In 1.93 0.62 1.49; O -0.07 1.19 2.41; O -1.57 -2.45 0.48; O 1.60 -1.34 2.10; In 1.90 -2.15 -0.95; O -3.18 0.05 -0.03; O -1.35 1.90 -2.44; O -2.03 -1.40 -2.45", "imaginary_wavenumber_cm⁻¹": 91}, "end": {"metals_about_the_emptied_site": "In4"}, "end_over_the_start_eV": {"r²SCAN": 0.68, "HSE06": 0.5, "DD-PBE0": 0.5, "HISS": 0.32, "HSE06, relaxed": 0.49}, "barrier_eV": {"r²SCAN": 1.11, "HSE06": 0.95, "DD-PBE0": 0.96, "HISS": 0.83, "HSE06, relaxed": 0.97}, "barrier's_range_across_methods": {"eV": 0.28, "percent_of_their_mean": 29}, "zero-point_change_eV": 0.06, "rates": {"100 °C": {"prefactor_THz": 0.19, "log10_of_the_rate_per_second": {"r²SCAN": -3.7, "HSE06": -1.6, "DD-PBE0": -1.7, "HISS": 0.1, "HSE06, relaxed": -1.8}, "range_in_decades": 3.8}, "250 °C": {"prefactor_THz": 0.25, "log10_of_the_rate_per_second": {"r²SCAN": 0.7, "HSE06": 2.2, "DD-PBE0": 2.1, "HISS": 3.4, "HSE06, relaxed": 2.1}, "range_in_decades": 2.7}, "400 °C": {"prefactor_THz": 0.28, "log10_of_the_rate_per_second": {"r²SCAN": 3.1, "HSE06": 4.3, "DD-PBE0": 4.3, "HISS": 5.2, "HSE06, relaxed": 4.2}, "range_in_decades": 2.1}}}]}, {"charge": "0", "start": {"vacant_O_site_in_the_perfect_film": {"its_metals_(and_how_many_O_each_has)": "In at 2.06 Å (5 O), In at 2.13 Å (5 O), In at 2.24 Å (6 O)", "Bader_charge_e": -1.3, "electron's_potential_energy_over_the_mean_at_O_eV": 0.32}, "trapped_electrons": {"of_the_highest_filled_level": "In with 3 O has 29% (and gains 0.88 e), In with 5 O has 5% (and gains 0.16 e)", "closest_of_those_metals": "In–In at 3.01 Å, against 2.98 in the perfect film"}}, "search": "13 relaxations at neighbouring places, 13 NEBs and 15 saddles", "ionising": "It can give electrons to the conduction band. In r²SCAN the lowest such way found has its top 0.19 eV over the start. That is only an upper bound, and has no rate, since the band lies well over its true edge at this k-point.", "hops": "None with a converged saddle and its electrons trapped all the way was found within about 3.5 eV, which doesn't show that there is none."}], "note_on_the_runs": "A run of rough relaxations has up to four, with the time of all and the steps of the longest.", "run_times": ["rough r²SCAN relaxations of a search, in our DFT code, 8 runs (173 atoms): 67 to 662 s each on 8 vCPUs (AMD EPYC).", "rough r²SCAN bands, with their saddles and descents, in our DFT code, 47 runs (173 atoms): 118 to 2,084 s each on 8 vCPUs (AMD EPYC, Intel Xeon).", "r²SCAN saddle search and single point, in our DFT code, 4 runs (173 atoms): 279 to 344 s each on 8 vCPUs (AMD EPYC).", "single points in HSE06, DD-PBE0, HISS, with the search for lower states, in our DFT code, 6 runs (173 atoms): 37 to 42 s each on one H200.", "HSE06 saddle search and single point, in our DFT code, 3 runs (173 atoms): 28 to 37 s each on one H200.", "r²SCAN relaxation and single point, in our DFT code, 3 runs (173 atoms): 185 to 322 s each on 8 vCPUs (AMD EPYC).", "HSE06 relaxation and single point, in our DFT code, 3 runs (173 atoms): 21 to 31 s each on one H200.", "the whole cell's rough r²SCAN force constants, by finite differences, in our DFT code, 4 runs (173 atoms): 175 to 211 s each on one H200."]}